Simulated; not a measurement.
{"material": "Fm-3m TaC(100) on F-43m AlAs(110)", "family": "metals on semiconductors and insulators", "design": {"substrate": "AlAs", "film": "TaC", "fit": 1}, "method": "One abrupt interface between two stoichiometric slabs in vacuum, at 0 K, with the film strained to the substrate. Indices are on the axes of each space group's standard setting. Each crystal was relaxed beforehand in r²SCAN+rVV10 in VASP. The learned potential PET-MAD ranked its faces and endings, and with D3 chose the arrangement, and but for magnetic metals and some other magnets set the film's thinning and inner displacements and each slab's far face, which DFT holds as they are. r²SCAN+rVV10 in our DFT code (PAW, 480 eV, dipole correction) relaxed up to 6 Å on each side of the interface, and the same atoms of each slab alone, for up to three pairs of endings. The values are those of the pair with the highest work of separation less the cost of its two cuts, which is the potential's less what the bare slabs gain in DFT. Band edges are those of the unstrained bulk crystals in HSE06, plus any spin–orbit shift from r²SCAN in VASP, lined up by the atoms' potentials in each slab's middle, and followed to the interface along any field there.", "check_against_measurements": {"summary": "The barriers were compared with published measurements on 249 pairs, whatever face was measured and with a pair's two barriers related by its measured gap, and were 0.45 eV off for electrons and 0.53 for holes (root mean square), with the largest misses on wide gaps. Their differences between two substrates under one metal beat predicting none, though for electrons only narrowly without the gaps of over 5 eV, but those between two metals on one substrate didn't: they were 0.44 eV off against 0.38, though 70% of those measured at 0.2 eV or more had the right sign. The works were compared with those of 62 pairs, mostly from liquid drops on ceramics or glass and then raised by 28% (the median by which the solid metals' calculated surface energies exceed their liquids' measured surface tensions), and were 0.76 J/m² too high on average, most of all on nitrides, SiC and diamond, and their differences were worse than predicting none (1.04 against 0.54 J/m²). The dipole is unchecked. Where two metals' barriers were calculated to differ by 0.65 eV or more, the measured difference was typically a third of that, so a ranking of metals is the calculation's, and may not hold in real contacts. The 25 electron barriers that were calculated at 0.6 eV or less, with 1.5 eV or more for holes, were 0.5 eV too low on average. About a fifth of the library was added after this comparison: most of its magnets, ordered alloys and semimetals, every crystal of over 24 atoms, and those with Pr, Nd or a noble gas. Eleven electron barriers with those metals, seven of them Cr's, were then 0.77 eV off, or 0.43 without Cr on BN, which was 2.2 eV too low. Three more were stopped unfinished.", "properties": {"electron barrier": {"bar": "missed, with an error in a change of substrate of 0.63 eV, against a bar of 0.40 and 1.31 for predicting no change", "least_change_taken_as_resolved": "0.65 eV"}, "hole barrier": {"bar": "missed, with an error in a change of substrate of 0.80 eV, against a bar of 0.40 and 1.71 for predicting no change", "least_change_taken_as_resolved": "0.8 eV"}}, "failed": {"a barrier's change between two metals on one substrate": "an error of 0.44 eV, against a bar of 0.40 and 0.38 for predicting no change", "work of separation": "an error in a change of 1.04 J/m², against a bar of 0.45 and 0.54 for predicting no change"}}, "warnings": ["Nothing tests how far the two crystals would react in time, or whether this interface could be grown. Other faces, endings or oxygen contents can give very different values."], "caution": "Some of these results are doubtful; see the notes after them.", "substrate": {"formula": "AlAs", "space_group": "F-43m", "lattice_lengths_A": [5.667, 5.667, 5.667], "face": "(110)", "cells_in_the_ending": 1, "outer_planes_before_relaxing": "AlAs, AlAs at 2.0 Å", "on_the_relaxed_bare_face": "each element's outermost atom lies at a depth of 0.0 Å for As and 0.7 Å for Al", "hse06_gap_eV": 1.98, "r2scan_rvv10_gap_without_spin_orbit_coupling_eV": 1.76, "spin_orbit_coupling_included": true, "bare_ionisation_energy_eV": 5.74, "bare_electron_affinity_eV": 3.76}, "film": {"formula": "TaC", "space_group": "Fm-3m", "lattice_lengths_A": [4.455, 4.455, 4.455], "face": "(100)", "cells_in_the_ending": 1, "outer_planes_before_relaxing": "TaC, TaC at 2.2 Å", "on_the_relaxed_bare_face": "each element's outermost atom lies at a depth of 0.0 Å for C and 0.2 Å for Ta", "note": "The lattice lengths are the unstrained crystal's, and the bare levels the strained film's.", "bare_work_function_eV": 3.71}, "fit": "9 cells of TaC(100) on 4 of AlAs(110), with [01-2] along [1-1-1], in 90.8 Å² and 180 atoms; the film is strained by +3.9% and −2.1% in the plane and −0.1% along its normal", "values": {"electron_barrier_eV": 1.05, "hole_barrier_eV": 0.93, "work_of_separation_J_per_m2": 0.9, "shortest_distance_across_A": 2.22, "interface_dipole_eV": -1.09}, "standard_errors": {}, "definitions": {"electron_barrier_eV": "The substrate's conduction edge less the Fermi level.", "hole_barrier_eV": "The Fermi level less the substrate's valence edge.", "work_of_separation_J_per_m2": "The energy to part the interface into two relaxed slabs, with the film still strained.", "shortest_distance_across_A": "The shortest distance between an atom of the substrate and one of the film.", "interface_dipole_eV": "How far joining raises the film's levels against the substrate's, from where a common vacuum level puts them."}, "search": ["the learned potential PET-MAD, with D3's dispersion, relaxed 32 placings, and has a work of separation of 0.96 J/m² for this one", "AlAs ends, before relaxing and in one cell of its face, in AlAs, AlAs at 2.0 Å", "TaC ends, before relaxing and in one cell of its face, in TaC, TaC at 2.2 Å"], "other_endings": [], "bonding": "shortest distance across 2.22 Å (C–Al, the film's atom first); contacts within 1.17 times their covalent radii and 0.7 Å of both atoms' shortest: C–Al 2.2 per nm² at 2.22–2.26 Å, Ta–As 6.6 per nm² at 2.69–3.20 Å, Ta–Al 3.3 per nm² at 2.83–3.01 Å", "structure": {"cell_A": [[8.015, 5.667, 0.0], [-8.015, 5.667, 0.0], [0.0, 0.0, 43.2]], "symbols": "Al As Al As Al As Al As Al As Al As Al As Al As Al As Al As Al As Al As Al As Al As Al As Al As Al As Al As Al As Al As Al As Al As Al As Al As Al As Al As Al As Al As Al As Al As Al As Al As Al As Al As Al As Al As Ta C Ta C Ta C Ta C Ta C Ta C Ta C Ta C Ta C Ta C Ta C Ta C Ta C Ta C Ta C Ta C Ta C Ta C Ta C Ta C Ta C Ta C Ta C Ta C Ta C Ta C Ta C Ta C Ta C Ta C Ta C Ta C Ta C Ta C Ta C Ta C Ta C Ta C Ta C Ta C Ta C Ta C Ta C Ta C Ta C Ta C Ta C Ta C Ta C Ta C Ta C Ta C Ta C Ta C", "substrate_atoms": 72, "positions_from_the_learned_potential_A": [[-4.01, 5.24, 7.43], [-2.01, 9.75, 6.75], [-2.0, 8.52, 8.87], [-4.01, 7.09, 8.98], [-4.01, 5.65, 10.98], [-2.0, 9.89, 10.94], [-2.0, 8.5, 12.97], [-4.01, 7.08, 12.97], [-4.01, 5.67, 14.97], [-2.0, 9.92, 14.97], [-2.0, 8.5, 16.97], [-4.01, 7.08, 16.97], [-3.99, 5.68, 18.98], [6.0, 4.31, 18.92], [-1.97, 8.53, 20.84], [-3.98, 7.15, 20.98], [-3.72, 5.81, 23.02], [-2.14, 9.79, 22.92], [-0.0, 10.91, 7.43], [2.0, 4.08, 6.75], [2.0, 2.85, 8.87], [-0.0, 1.43, 8.98], [0.0, 11.32, 10.98], [2.0, 4.22, 10.94], [2.0, 2.83, 12.97], [0.0, 1.42, 12.97], [0.0, 0.0, 14.97], [2.0, 4.25, 14.97], [2.0, 2.83, 16.97], [0.0, 1.42, 16.97], [-8.0, 5.67, 18.98], [1.98, 4.23, 18.97], [1.96, 2.75, 20.91], [-0.05, 1.36, 21.04], [0.06, 11.24, 23.05], [1.87, 4.31, 22.71], [-0.0, 5.24, 7.43], [2.0, 9.75, 6.75], [2.0, 8.52, 8.87], [-0.0, 7.09, 8.98], [0.0, 5.65, 10.98], [2.0, 9.89, 10.94], [2.0, 8.5, 12.97], [0.0, 7.08, 12.97], [-0.0, 5.67, 14.97], [-6.01, 4.25, 14.97], [2.0, 8.5, 16.97], [0.0, 7.08, 16.97], [0.01, 5.69, 18.98], [-5.99, 4.27, 18.96], [2.06, 8.53, 20.94], [0.03, 7.18, 20.96], [-0.13, 5.62, 22.85], [-5.96, 4.31, 22.9], [4.0, 5.24, 7.43], [-2.01, 4.08, 6.75], [-2.0, 2.85, 8.87], [4.01, 7.09, 8.98], [4.01, 5.65, 10.98], [-2.0, 4.22, 10.94], [-2.0, 2.83, 12.97], [4.01, 7.08, 12.97], [4.01, 5.67, 14.97], [-2.0, 4.25, 14.97], [-2.0, 2.83, 16.97], [4.01, 7.08, 16.97], [3.96, 5.68, 19.0], [-1.99, 4.26, 18.95], [-2.05, 2.73, 20.84], [3.97, 7.04, 21.06], [3.94, 5.5, 23.03], [-2.06, 4.15, 22.72], [-2.05, 1.93, 36.24], [6.41, 5.39, 36.45], [0.17, 2.24, 34.11], [-2.06, 1.92, 34.19], [-2.05, 1.92, 31.95], [-2.5, 4.13, 31.95], [0.18, 2.24, 29.72], [-2.05, 1.92, 29.76], [-2.06, 1.94, 27.57], [0.18, 2.23, 27.51], [0.16, 2.28, 25.46], [-2.06, 1.91, 25.26], [4.18, 5.07, 36.24], [-3.39, 8.54, 36.45], [6.41, 5.39, 34.11], [4.18, 5.07, 34.19], [4.18, 5.07, 31.95], [3.73, 7.28, 31.95], [6.4, 5.38, 29.72], [4.17, 5.07, 29.73], [4.16, 5.05, 27.52], [6.38, 5.38, 27.5], [6.38, 5.41, 25.39], [4.14, 5.12, 25.19], [2.4, 2.56, 36.24], [-5.17, 6.02, 36.45], [-3.39, 8.53, 34.11], [2.4, 2.55, 34.19], [2.4, 2.55, 31.95], [1.95, 4.76, 31.95], [-3.39, 8.54, 29.7], [2.4, 2.55, 29.74], [2.44, 2.58, 27.54], [-3.37, 8.53, 27.44], [-3.34, 8.55, 25.31], [2.41, 2.53, 25.27], [-4.72, 3.81, 36.24], [3.74, 7.28, 36.45], [-2.5, 4.13, 34.11], [-4.73, 3.81, 34.19], [-4.73, 3.81, 31.95], [-5.17, 6.02, 31.95], [-2.5, 4.13, 29.73], [-4.73, 3.81, 29.76], [-4.7, 3.84, 27.59], [-2.49, 4.13, 27.52], [-2.46, 4.06, 25.36], [-4.65, 3.78, 25.34], [1.51, 6.96, 36.24], [1.96, 4.76, 36.45], [3.73, 7.28, 34.11], [1.51, 6.96, 34.19], [1.51, 6.96, 31.95], [1.06, 9.16, 31.95], [3.74, 7.27, 29.73], [1.51, 6.96, 29.75], [1.48, 6.94, 27.56], [3.72, 7.27, 27.52], [3.71, 7.32, 25.47], [1.51, 6.97, 25.21], [-0.27, 4.44, 36.24], [0.17, 2.24, 36.45], [1.95, 4.76, 34.11], [-0.27, 4.44, 34.19], [-0.27, 4.44, 31.95], [-0.72, 6.65, 31.95], [1.96, 4.75, 29.72], [-0.27, 4.44, 29.75], [-0.27, 4.47, 27.56], [1.95, 4.76, 27.49], [1.92, 4.74, 25.31], [-0.26, 4.44, 25.29], [-7.4, 5.7, 36.24], [1.07, 9.16, 36.45], [-5.17, 6.02, 34.11], [-7.4, 5.7, 34.19], [-7.4, 5.7, 31.95], [0.17, 2.24, 31.95], [-5.16, 6.02, 29.71], [-7.4, 5.7, 29.73], [-7.43, 5.66, 27.52], [-5.2, 6.02, 27.48], [-5.25, 6.04, 25.39], [-7.46, 5.75, 25.15], [-1.16, 8.85, 36.24], [-0.72, 6.65, 36.45], [1.06, 9.16, 34.11], [-1.17, 8.85, 34.19], [-1.16, 8.85, 31.95], [6.41, 5.39, 31.95], [1.06, 9.17, 29.72], [-1.16, 8.85, 29.75], [-1.15, 8.86, 27.57], [1.09, 9.17, 27.5], [1.13, 9.11, 25.36], [-1.07, 8.81, 25.32], [-2.94, 6.33, 36.24], [-2.5, 4.13, 36.45], [-0.72, 6.65, 34.11], [-2.95, 6.33, 34.19], [-2.95, 6.33, 31.95], [-3.39, 8.53, 31.95], [-0.72, 6.65, 29.72], [-2.95, 6.33, 29.71], [-2.97, 6.32, 27.48], [-0.74, 6.64, 27.5], [-0.72, 6.69, 25.41], [-2.99, 6.35, 25.03]], "relaxed_positions_A": [[-4.01, 5.24, 7.43], [-2.01, 9.75, 6.75], [-2.0, 8.52, 8.87], [-4.01, 7.09, 8.98], [-4.01, 5.65, 10.98], [-2.0, 9.89, 10.94], [-2.0, 8.5, 12.97], [-4.01, 7.08, 12.97], [-4.01, 5.67, 14.97], [-2.0, 9.92, 14.97], [-2.0, 8.5, 16.97], [-4.01, 7.08, 16.97], [-3.99, 5.69, 19.01], [5.99, 4.31, 18.92], [-2.0, 8.55, 20.87], [-3.99, 7.14, 21.03], [-3.72, 5.75, 23.04], [-2.12, 9.85, 22.93], [-0.0, 10.91, 7.43], [2.0, 4.08, 6.75], [2.0, 2.85, 8.87], [-0.0, 1.43, 8.98], [0.0, 11.32, 10.98], [2.0, 4.22, 10.94], [2.0, 2.83, 12.97], [0.0, 1.42, 12.97], [0.0, 0.0, 14.97], [2.0, 4.25, 14.97], [2.0, 2.83, 16.97], [0.0, 1.42, 16.97], [-8.0, 5.68, 19.0], [1.98, 4.22, 18.98], [1.96, 2.78, 20.98], [-0.04, 1.37, 21.08], [0.07, 11.18, 23.06], [1.86, 4.4, 22.75], [-0.0, 5.24, 7.43], [2.0, 9.75, 6.75], [2.0, 8.52, 8.87], [-0.0, 7.09, 8.98], [0.0, 5.65, 10.98], [2.0, 9.89, 10.94], [2.0, 8.5, 12.97], [0.0, 7.08, 12.97], [0.0, 5.67, 14.97], [-6.01, 4.25, 14.97], [2.0, 8.5, 16.97], [0.0, 7.08, 16.97], [0.01, 5.68, 18.98], [-5.99, 4.28, 18.95], [2.05, 8.52, 20.92], [-0.0, 7.19, 20.91], [-0.14, 5.71, 22.85], [-5.93, 4.27, 22.92], [4.0, 5.24, 7.43], [-2.01, 4.08, 6.75], [-2.0, 2.85, 8.87], [4.01, 7.09, 8.98], [4.01, 5.65, 10.98], [-2.0, 4.22, 10.94], [-2.0, 2.83, 12.97], [4.01, 7.08, 12.97], [4.01, 5.67, 14.97], [-2.0, 4.25, 14.97], [-2.0, 2.83, 16.97], [4.01, 7.08, 16.97], [3.96, 5.66, 18.99], [-2.0, 4.26, 18.96], [-2.05, 2.73, 20.87], [3.97, 7.05, 21.03], [3.94, 5.56, 23.04], [-2.01, 4.15, 22.77], [-2.04, 1.91, 36.33], [6.43, 5.37, 36.54], [0.19, 2.22, 34.2], [-2.04, 1.91, 34.27], [-2.04, 1.91, 32.03], [-2.48, 4.11, 32.03], [0.19, 2.23, 29.78], [-2.04, 1.91, 29.84], [-2.05, 1.92, 27.63], [0.19, 2.22, 27.58], [0.18, 2.26, 25.51], [-2.05, 1.9, 25.32], [4.2, 5.06, 36.33], [-3.37, 8.52, 36.54], [6.42, 5.37, 34.2], [4.19, 5.06, 34.27], [4.2, 5.06, 32.03], [3.75, 7.26, 32.03], [6.43, 5.37, 29.78], [4.2, 5.06, 29.82], [4.18, 5.06, 27.59], [6.41, 5.38, 27.59], [6.42, 5.4, 25.48], [4.17, 5.07, 25.31], [2.42, 2.54, 36.33], [-5.15, 6.0, 36.54], [-3.37, 8.52, 34.2], [2.41, 2.54, 34.27], [2.41, 2.54, 32.03], [1.97, 4.74, 32.03], [-3.38, 8.53, 29.77], [2.41, 2.54, 29.83], [2.44, 2.54, 27.61], [-3.37, 8.52, 27.54], [-3.34, 8.56, 25.42], [2.42, 2.52, 25.35], [-4.71, 3.8, 36.33], [3.75, 7.26, 36.54], [-2.48, 4.11, 34.2], [-4.71, 3.8, 34.27], [-4.71, 3.8, 32.03], [-5.15, 6.0, 32.03], [-2.48, 4.12, 29.79], [-4.71, 3.8, 29.83], [-4.7, 3.81, 27.62], [-2.48, 4.11, 27.6], [-2.46, 4.03, 25.43], [-4.65, 3.76, 25.44], [1.53, 6.95, 36.33], [1.97, 4.74, 36.54], [3.75, 7.26, 34.2], [1.52, 6.94, 34.27], [1.52, 6.95, 32.03], [1.08, 9.15, 32.03], [3.76, 7.26, 29.8], [1.53, 6.95, 29.83], [1.5, 6.95, 27.62], [3.74, 7.25, 27.58], [3.71, 7.27, 25.5], [1.53, 6.96, 25.31], [-0.25, 4.43, 36.33], [0.19, 2.22, 36.54], [1.97, 4.74, 34.2], [-0.26, 4.43, 34.27], [-0.26, 4.43, 32.03], [-0.7, 6.63, 32.03], [1.97, 4.74, 29.79], [-0.26, 4.43, 29.84], [-0.26, 4.45, 27.62], [1.97, 4.74, 27.59], [1.95, 4.7, 25.42], [-0.25, 4.41, 25.4], [-7.38, 5.69, 36.33], [1.08, 9.15, 36.54], [-5.15, 6.0, 34.2], [-7.38, 5.69, 34.27], [-7.38, 5.69, 32.03], [0.19, 2.22, 32.03], [-5.17, 6.0, 29.78], [-7.38, 5.69, 29.81], [-7.41, 5.67, 27.58], [-5.16, 6.01, 27.57], [-5.22, 6.04, 25.48], [-7.43, 5.72, 25.21], [-1.14, 8.84, 36.33], [-0.7, 6.63, 36.54], [1.08, 9.15, 34.2], [-1.15, 8.83, 34.27], [-1.15, 8.83, 32.03], [6.42, 5.37, 32.03], [1.08, 9.16, 29.79], [-1.14, 8.83, 29.83], [-1.15, 8.83, 27.61], [1.08, 9.15, 27.58], [1.11, 9.11, 25.43], [-1.08, 8.79, 25.41], [-2.93, 6.32, 36.33], [-2.48, 4.11, 36.54], [-0.7, 6.63, 34.2], [-2.93, 6.31, 34.27], [-2.93, 6.32, 32.03], [-3.37, 8.52, 32.03], [-0.7, 6.63, 29.8], [-2.93, 6.32, 29.8], [-2.93, 6.3, 27.57], [-0.71, 6.63, 27.58], [-0.69, 6.65, 25.46], [-2.98, 6.33, 25.11]], "largest_force_eV_per_A": 0.071}, "notes_on_the_results": {"known_limit": "Against measurements of liquid metals on crystals with a gap, this method's works of separation did worse than predicting no change. They are those of ideal, clean faces, and can be many times the measured ones, above all on diamond, SiC and nitrides. Our DFT code often warns that a k-mesh, which is shifted off Γ, lacks the crystal's symmetry. For 107 bulk crystals with that warning, the HSE06 gaps were within 0.1 eV of VASP's. Its effect on the slabs is untested. "}, "run_times": ["structure search with the learned potential PET-MAD and D3 (180 atoms): 203 s on 16 vCPUs (AMD EPYC).", "r²SCAN+rVV10 potentials and edges of a bulk crystal in our DFT code (2 atoms): 4 s on 16 vCPUs (AMD EPYC).", "HSE06 band edges of a bulk crystal in our DFT code (2 atoms): 6 s on 16 vCPUs (AMD EPYC).", "r²SCAN+rVV10 relaxation of a slab in our DFT code, 3 runs (72 to 180 atoms): 47 to 690 s each on 16 vCPUs (Intel Xeon).", "r²SCAN+rVV10 single point of a slab in our DFT code, 3 runs (72 to 180 atoms): 121 to 564 s each on 16 vCPUs (Intel Xeon)."]}